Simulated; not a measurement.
{"material": "amorphous Ge₂₅Si₇Te₆₈", "family": "chalcogenide glasses", "design": {"Ge": 25, "As": 0, "Sb": 0, "Si": 7, "Ga": 0, "chalcogens": {"Te": 100}}, "nominal_atomic_percent": {"Ge": 25, "Si": 7, "Te": 68.0}, "method": "One small cell of this glass, which a learned potential quenched from the melt. r²SCAN-D3 in the DFT code relaxed the atoms without spin, in a cell whose volume the potential had set, and HSE06 was run on the result. A gap lies between a cell's highest filled and lowest empty levels at Γ. The gap without tail states leaves about four orbitals per hundred atoms out of each band. The formation energy is from the elements' crystals, with no correction. The quench is many orders of magnitude faster than any real melt's, and the glass has no hydrogen or pores, so a deposited film may be denser or lighter. This composition may crystallise or unmix when it is really melted. In tests r²SCAN-D3 lowered the potential's resting cells by 20 to 75 meV/atom, so the potential's structures are approximate.", "check_against_measurements": "None of these values has been checked against measurements.", "atoms_in_the_cell": {"Ge": 20, "Si": 5, "Te": 54}, "shows_crystalline_order": false, "formation_energy_ev_per_atom": 0.057, "r2scan_gap_ev": 0.499, "r2scan_gap_without_tail_states_ev": 0.867, "hse06_gap_ev": 0.806, "hse06_gap_without_tail_states_ev": 1.196, "relaxation": {"converged": true, "steps": 16, "energy_change_ev": -2.421, "largest_force_left_ev_per_angstrom": 0.042}, "structure_from_the_learned_potential": {"cubic_cell_side_angstrom": 14.036, "positions_angstrom": {"Ge": [[8.176, 2.765, 10.875], [4.187, 6.357, 5.164], [4.938, 0.587, 8.988], [11.447, 5.636, 7.113], [12.795, 1.236, 6.718], [6.762, 10.517, 13.033], [4.863, 2.512, 4.968], [7.861, 1.578, 2.462], [3.607, 4.344, 7.942], [5.143, 13.076, 2.684], [4.071, 10.152, 4.731], [10.964, 10.531, 13.28], [12.662, 10.387, 9.185], [12.252, 1.303, 10.46], [5.027, 4.888, 11.291], [3.335, 8.617, 7.939], [3.075, 6.436, 10.816], [4.642, 2.476, 10.706], [3.933, 9.89, 1.092], [11.494, 8.439, 12.128]], "Si": [[2.533, 4.053, 13.555], [1.324, 13.331, 9.517], [9.145, 10.595, 9.888], [10.499, 8.938, 6.436], [11.389, 2.697, 1.878]], "Te": [[7.425, 13.765, 8.745], [7.027, 3.987, 5.331], [0.867, 11.346, 8.034], [12.916, 11.28, 0.805], [1.328, 6.118, 12.718], [9.124, 3.795, 1.736], [10.711, 9.679, 4.009], [1.428, 1.405, 8.082], [4.219, 0.414, 6.44], [8.79, 7.326, 0.79], [3.646, 12.743, 10.315], [13.819, 8.883, 11.13], [5.109, 1.721, 2.374], [2.852, 12.218, 3.689], [11.236, 0.005, 8.479], [13.939, 0.126, 2.999], [8.562, 13.891, 0.614], [13.045, 3.141, 14.019], [1.62, 6.025, 8.644], [2.736, 4.124, 5.234], [5.37, 8.319, 13.429], [9.362, 11.017, 7.377], [12.81, 13.067, 5.186], [8.091, 2.378, 8.263], [8.862, 10.205, 0.811], [9.128, 6.844, 6.584], [13.476, 3.402, 9.478], [3.677, 8.942, 10.649], [1.277, 3.488, 1.624], [2.344, 8.193, 4.78], [13.862, 13.543, 11.548], [11.205, 0.158, 1.78], [9.704, 8.175, 10.254], [6.462, 1.332, 12.253], [5.245, 6.595, 7.597], [5.021, 12.285, 0.096], [7.562, 5.322, 10.957], [10.29, 12.241, 11.432], [12.617, 3.667, 3.885], [12.661, 7.845, 3.394], [8.434, 0.538, 4.83], [2.409, 2.049, 12.031], [11.287, 5.16, 9.751], [4.918, 4.706, 13.919], [7.218, 12.184, 4.055], [6.162, 5.923, 3.519], [5.885, 9.402, 2.994], [10.732, 3.078, 5.829], [12.8, 8.363, 7.285], [11.1, 6.406, 13.68], [10.45, 2.23, 12.133], [0.005, 8.812, 1.197], [6.681, 10.903, 10.356], [5.066, 10.568, 7.048]]}}, "structure_relaxed_by_dft": {"cubic_cell_side_angstrom": 14.036, "positions_angstrom": {"Ge": [[8.205, 2.905, 11.15], [4.237, 6.373, 5.141], [4.937, 0.807, 8.899], [11.707, 5.736, 7.331], [13.053, 0.6, 6.65], [6.689, 10.391, 13.065], [5.077, 2.39, 4.925], [7.992, 1.255, 2.257], [3.752, 4.32, 7.984], [5.169, 12.861, 2.643], [3.997, 10.101, 4.667], [11.111, 10.502, 13.296], [12.603, 10.303, 9.264], [12.227, 1.385, 10.229], [5.006, 4.938, 11.415], [3.094, 8.651, 7.839], [3.023, 6.528, 10.823], [4.646, 2.504, 10.849], [3.82, 9.67, 0.944], [11.671, 8.414, 12.142]], "Si": [[2.435, 4.068, 13.562], [1.255, 13.278, 9.381], [9.126, 10.585, 10.083], [10.369, 8.871, 6.543], [11.317, 2.837, 1.787]], "Te": [[7.483, 0.061, 8.69], [7.121, 4.036, 5.229], [0.754, 11.257, 7.986], [12.939, 11.563, 0.816], [1.338, 6.198, 12.77], [8.912, 3.545, 1.227], [10.323, 9.909, 4.226], [1.161, 1.38, 7.998], [4.347, 0.326, 6.283], [8.732, 7.437, 0.655], [3.632, 12.892, 10.15], [14.002, 8.969, 11.183], [5.203, 1.531, 2.323], [2.803, 12.183, 3.564], [11.137, 13.999, 8.306], [0.012, 0.497, 3.06], [8.617, 13.604, 0.429], [12.891, 3.381, 13.845], [1.648, 5.832, 8.676], [2.959, 4.052, 5.267], [5.546, 8.111, 13.481], [9.239, 10.918, 7.553], [13.618, 12.676, 5.058], [7.973, 2.744, 8.556], [8.86, 10.296, 0.756], [9.172, 6.708, 6.805], [13.509, 3.566, 9.538], [3.432, 9.061, 10.496], [1.128, 3.598, 1.599], [2.327, 8.055, 4.563], [13.769, 13.574, 11.371], [11.421, 0.301, 1.985], [9.74, 8.203, 10.424], [6.478, 1.283, 12.283], [5.209, 6.674, 7.566], [4.895, 12.144, 0.044], [7.565, 5.464, 11.331], [10.299, 12.287, 11.557], [12.153, 4.159, 3.797], [11.989, 8.062, 3.082], [8.271, 0.507, 4.786], [2.393, 1.995, 12.086], [11.342, 5.268, 9.936], [4.82, 4.676, 14.033], [7.343, 12.097, 3.945], [6.172, 5.874, 3.454], [5.725, 9.395, 2.863], [11.403, 2.463, 5.852], [12.749, 8.411, 7.222], [11.222, 6.479, 13.807], [10.522, 1.997, 12.162], [0.124, 9.413, 2.061], [6.672, 10.89, 10.484], [5.053, 10.408, 6.959]]}}, "run_times": ["a learned potential's quench at 0.5 K/ps in LAMMPS, 4 melts to a run, 4 runs (400 atoms): 4,126 to 4,350 s each on 4 vCPUs (Intel Xeon).", "a learned potential's quench of 6 small cells in LAMMPS (81 atoms): 146 s on 4 vCPUs (Intel Xeon).", "r²SCAN-D3 relaxation, 6 runs (79 to 81 atoms): 162 to 634 s each on 16 vCPUs (AMD EPYC, Intel Xeon).", "r²SCAN-D3 single point, 6 runs (79 to 81 atoms): 9 to 27 s each on 16 vCPUs (AMD EPYC, Intel Xeon).", "HSE06 single point, 6 runs (79 to 81 atoms): 27 to 53 s each on 16 vCPUs (AMD EPYC, Intel Xeon)."]}